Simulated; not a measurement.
{"title": "Diffusion of C through Nb, as an interstitial", "series": ["C in elemental metals, between the sites", "Light impurities in Nb, between the sites"], "method": "Plane-wave PAW DFT in VASP 6.6.1, in a neutral periodic cell of the ideal crystal, of fixed size, with no spin–orbit coupling. The supercells have no spin, though PBEsol tested the guest's main structures for a moment. The learned potentials PET-OMat-S 1.0 and PET-MAD-S 1.6 proposed structures and shaped the optimiser's steps, and give none of the values. r²SCAN relaxed them with quicker settings: a coarse 2×2×2 k-mesh, a smearing of 0.2 eV, a cutoff of 400 eV, and softer PAW datasets, some with fewer semicore shells. Those also gave the guest's force constants, by central differences with the host held still. Its final energies are single points at 500 eV, with the recommended or harder datasets, on a 4×4×4 mesh in the coarse mesh's density (Harris's energy), extrapolated from a smearing of 0.1 eV to none. For those each structure was given any symmetry that it had within 0.1 Å, and stretched to those datasets' lattice, which was relaxed at 800 eV. r²SCAN+rVV10, PBEsol and RPBE gave single points at those structures on the coarse mesh, stretched to each one's own lattice (for r²SCAN+rVV10 only to first order, by the pressure), and take r²SCAN's correction for the mesh and its force constants. Each relaxed its own gases and elements.", "search": "Between them the potentials found 4 forms and tried 30 paths. r²SCAN's runs on those that could matter numbered 4 for single points, 1 for relaxations and 1 for searches for saddles. Each new saddle that converged was followed down to its ends. Twenty random cases were searched again, harder and from another seed but with the same potentials. They gave no path that was over 0.02 eV (1%) lower. The guest may push out a host atom that stays near, but the crystal has no other defect. In a real film, grain boundaries are often much faster than the lattice.", "definitions": "A migration barrier is the highest saddle of the lowest path found on which the guest can travel without end in those directions, over its lowest form. Directions are on the conventional cell's three axes. The diffusivity is a lone interstitial's, from harmonic transition-state theory for each hop found, summed over the crystal's network of them. It counts only the guest's own vibrations, and leaves out the host's, tunnelling, recrossing, expansion, melting and changes of phase. The theory fails where a barrier is under a few kT, and an error of 0.1 eV is 0.75 decades at 400 °C. The activation energy and D₀ are those of the tangent to ln D against 1/kT. The permeability is the interstitials' steady flux times a film's thickness, with 1 bar of each named gas on one side and no guest on the other. It assumes a dilute solution, surfaces in equilibrium with the gases, and that no compound of the guest forms, so under a reactive gas it's only a coefficient, to be scaled down to the guest's real activity. A relaxation volume is the defect's swelling of the crystal at a fixed shape: the rise in the cell's pressure times its volume, over the bulk modulus for an even scaling of the perfect crystal. A free crystal's can differ much where the crystal is anisotropic or its atoms shift under pressure, and a small one even in sign. The strain energy is roughly what the even swelling would release, and hasn't been taken off.", "known_errors": "The main method was set against measurements of B, C, N or O in metals, few of which are the metals of chips: 17 activation energies were off by 11% on average (0.16 eV, at worst 0.59, and 8 too high), and their changes between hosts by 43%, with the right sign in 26 of the 27 large ones; 14 diffusivities were off by 1.3 decades on average (at worst 2.8, and 2 too high). That missed our marks for the diffusivities. Any other quantity here is unchecked. In tests, a still finer mesh moved barriers by up to 0.04 eV (3%) in eight cases, harder datasets at 600 eV by up to 0.01 eV (1%) in six, and a self-consistent density by as much in five. The fine mesh's own correction can be 0.2 eV (about 10%), so the path that the coarse one chose may not be quite the lowest. The cell's size wasn't tested. Relaxation volumes come from the coarse mesh, and were up to 12% off for five interstitials, and probably about 20% for copper's vacancy, though one doubtful test gave 50%. A hop that seemed to lie well under the highest had only one single point, which can miss its top.", "host": {"name": "Nb", "structure": "body-centred cubic", "space_group": "Im-3m (229)", "r²SCAN lattice constants, Å": [3.302, 3.302, 3.302], "r²SCAN bulk modulus, under a uniform stretch with no relaxation, GPa": 174, "supercell": "108 sites, about 14 Å or more from their images"}, "traps": "In r²SCAN, a vacancy binds this guest by 0.40 eV. Such traps lower the effective diffusivity, but not the steady permeation by interstitials.", "values": {"migration barrier in all three dimensions, eV": {"static": {"r²SCAN": 1.38, "r²SCAN+rVV10": 1.39, "PBEsol": 1.44, "RPBE": 1.34}, "with zero-point energies": {"r²SCAN": 1.34, "r²SCAN+rVV10": 1.36, "PBEsol": 1.4, "RPBE": 1.31}}, "agreement": "r²SCAN, r²SCAN+rVV10, PBEsol and RPBE put the lowest static barrier from 1.34 to 1.44 eV, a spread of 7% of r²SCAN's value.", "diffusivity": {"log₁₀ D, with D in m²/s": {"100 °C": {"r²SCAN": -25.1, "r²SCAN+rVV10": -25.2, "PBEsol": -25.9, "RPBE": -24.6}, "400 °C": {"r²SCAN": -16.8, "r²SCAN+rVV10": -16.9, "PBEsol": -17.3, "RPBE": -16.6}, "800 °C": {"r²SCAN": -13.0, "r²SCAN+rVV10": -13.1, "PBEsol": -13.3, "RPBE": -12.8}}, "activation energy at 400 °C, eV": {"r²SCAN": 1.37, "r²SCAN+rVV10": 1.38, "PBEsol": 1.43, "RPBE": 1.34}, "log₁₀ D₀ at 400 °C, with D₀ in m²/s": {"r²SCAN": -6.6, "r²SCAN+rVV10": -6.6, "PBEsol": -6.6, "RPBE": -6.6}}, "log₁₀ of the permeability, in atoms m⁻¹ s⁻¹": {"under CH₄ and H₂": {"100 °C": {"r²SCAN": 11.3, "r²SCAN+rVV10": 12.4, "PBEsol": 7.5, "RPBE": 7.8}, "400 °C": {"r²SCAN": 18.7, "r²SCAN+rVV10": 19.3, "PBEsol": 16.6, "RPBE": 16.8}, "800 °C": {"r²SCAN": 22.3, "r²SCAN+rVV10": 22.7, "PBEsol": 21.0, "RPBE": 21.1}}}}, "the lowest form, in r²SCAN": {"form": "The guest lies 1.66 Å from the nearest site, which is one of Nb.", "guest's nearest atoms' distances, Å": {"Nb": [2.09, 2.09, 2.24, 2.24, 2.24, 2.24]}, "guest's Bader charge, e": -1.82, "guest's Bader volume, Å³": 10.7, "quanta of the guest's vibrations, meV": [63, 63, 91], "relaxation volume, Å³": 8.9, "strain energy of the fixed cell, eV": 0.02, "atoms around the guest (x y z from it, Å)": "Nb 0.00 0.00 -2.09; Nb 0.00 0.00 2.09; Nb 1.58 -1.58 0.00; Nb -1.58 1.58 0.00; Nb 1.58 1.58 0.00; Nb -1.58 -1.58 0.00; Nb 0.00 -3.31 1.69; Nb -3.31 0.00 1.69"}, "the highest saddle for travel in all three dimensions, in r²SCAN": {"on a hop in which": "the guest moves 1.66 Å", "form": "The guest lies 1.86 Å from the nearest site, which is one of Nb.", "guest's nearest atoms' distances, Å": {"Nb": [2.08, 2.08, 2.08, 2.08]}, "guest's Bader charge, e": -1.64, "guest's Bader volume, Å³": 11.4, "quanta of the guest's vibrations across the path, meV": [74, 74], "relaxation volume, Å³": 10.0, "strain energy of the fixed cell, eV": 0.03, "atoms around the guest (x y z from it, Å)": "Nb 0.00 -0.87 -1.90; Nb -1.90 0.87 0.00; Nb 0.00 -0.87 1.90; Nb 1.90 0.87 0.00; Nb 1.67 -2.43 0.00; Nb 0.00 2.43 -1.67; Nb 0.00 2.43 1.67; Nb -1.67 -2.43 0.00"}, "path": {"about": "These hops can be repeated without end, with any steps between forms that differ by under 0.35 Å, which are taken to have no barrier and aren't listed. Energies here are r²SCAN's with the quicker settings, which can be 0.1 eV or more off, over form A, which is the lowest. A form with no energy wasn't fully relaxed in DFT, and its shape may be a learned potential's.", "forms": {"A": {"energy, eV": 0.0, "form": "The guest lies 1.66 Å from the nearest site, which is one of Nb.", "guest's nearest atoms' distances, Å": {"Nb": [2.09, 2.09, 2.24, 2.24, 2.24, 2.24]}}}, "hops": [{"from": "A", "to": "A", "in which": "the guest moves 1.66 Å", "top, eV": 1.35}]}, "run_times": ["a perfect crystal, relaxed in r²SCAN in VASP, 4 runs (1 to 2 atoms): 56 to 108 s each on 32 vCPUs (AMD EPYC).", "a perfect crystal, relaxed in PBEsol in VASP, 3 runs (1 to 2 atoms): 35 to 49 s each on 32 vCPUs (AMD EPYC, Intel Xeon).", "a perfect crystal, relaxed in RPBE in VASP, 3 runs (1 to 2 atoms): 35 to 53 s each on 32 vCPUs (AMD EPYC, Intel Xeon).", "a perfect crystal, relaxed in r²SCAN+rVV10 in VASP, 3 runs (1 to 2 atoms): 68 to 102 s each on 32 vCPUs (AMD EPYC).", "a reference gas, relaxed in r²SCAN in VASP, with its vibrations, 2 runs (2 to 5 atoms): 197 to 443 s each on 16 vCPUs (AMD EPYC).", "a reference gas, relaxed in PBEsol in VASP, with its vibrations, 2 runs (2 to 5 atoms): 195 to 223 s each on 16 vCPUs (AMD EPYC).", "a reference gas, relaxed in RPBE in VASP, with its vibrations, 2 runs (2 to 5 atoms): 90 to 269 s each on 16 vCPUs (AMD EPYC, Intel Xeon).", "a reference gas, relaxed in r²SCAN+rVV10 in VASP, with its vibrations, 2 runs (2 to 5 atoms): 550 to 2,214 s each on 16 vCPUs (AMD EPYC).", "single points in r²SCAN and r²SCAN+rVV10 in VASP, with Bader charges by critic2, and r²SCAN's levels on the fine mesh, 3 runs (108 to 109 atoms): 8,207 to 13,766 s each on 32 vCPUs (AMD EPYC).", "a PBEsol single point in VASP, on the coarse mesh, 3 runs (108 to 109 atoms): 1,977 to 2,304 s each on 16 vCPUs (AMD EPYC).", "a RPBE single point in VASP, on the coarse mesh, 3 runs (108 to 109 atoms): 1,956 to 2,466 s each on 16 vCPUs (AMD EPYC).", "a search for forms and paths with the learned potential PET-OMat-S 1.0, which only proposes structures (109 atoms): 423 s on 8 vCPUs (AMD EPYC).", "a search for forms and paths with the learned potential PET-MAD-S 1.6, which only proposes structures (109 atoms): 331 s on 8 vCPUs (AMD EPYC).", "the choice of the next runs, with any further paths from the learned potential PET-OMat-S 1.0, 3 runs: 2 to 3 s each on 4 vCPUs (AMD EPYC, Intel Xeon).", "a r²SCAN single point in VASP, to screen a proposed structure, 4 runs (109 atoms): 2,121 to 6,022 s each on 16 vCPUs (AMD EPYC, Intel Xeon).", "a r²SCAN relaxation in VASP, with the guest's force constants (109 atoms): 7,947 s on 32 vCPUs (AMD EPYC).", "a r²SCAN search for a saddle in VASP, with the guest's force constants and a descent to its ends (109 atoms): 10,635 s on 32 vCPUs (AMD EPYC).", "PBEsol single points in VASP, with and without spin, 2 runs (109 atoms): 3,406 to 3,983 s each on 16 vCPUs (AMD EPYC, Intel Xeon)."]}